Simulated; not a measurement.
{"film": "amorphous In–Ga–Zn oxide (In:Ga:Zn = 1:1:4)", "defect": "one H in an oxygen vacancy", "series": "Single H atoms in oxygen vacancies in amorphous In–Ga–Zn oxide (In:Ga:Zn = 1:1:4), from site to site", "method": "Plane-wave PAW DFT in our DFT code, at the one k-point (¼, ¼, ¼) and at the film's own fixed lattice. r²SCAN found the structures, with the middle of a smooth cutoff at 330 eV in the searches and then at 540 eV. HSE06, DD-PBE0 and HISS are single points at those structures, at 510 eV. DD-PBE0 has 1/ε∞ = 0.272 of exact exchange, by the film's calculated ε∞, and HISS is a double range-separated hybrid. An even number of electrons was relaxed without spin, and then tested for a lower magnetic state in r²SCAN, but in the hybrids only at saddles with a narrow gap. \"HSE06, relaxed\" is no single point, but has each structure converged again in HSE06. At each charge DFT relaxed starting structures about the site, and for a full shell that stayed there a learned potential proposed more. The lowest form at the site was taken, which needn't be the lowest in the cell. Where hops were searched, it then settled, step by step, into any lower minimum that it reaches with its electrons kept, either over less than 0.2 eV or, if that minimum is no hop away, by a way no higher than its lowest hop. Values are for the settled form unless they say otherwise. Only forms with the H on metal were searched, and a hydroxyl beside trapped electrons may lie lower. Further electrons count as the defect's if a metal within 4.2 Å of the H has a good share of them, so their trap may be a new bond beside it. Some starts at −1 moved metals or an O by 1 to 3 Å to make room for one, and how fast such a form arises is unknown. The learned potential followed up only the first round of those starts, and only where that gave a new or lower form. A hop moves an O or H by over 1.5 Å to another site, or changes what an H is bonded to. It keeps any trapped electrons at every minimum and saddle on its way, and in r²SCAN has a barrier back of at least 0.15 eV. Its barrier is r²SCAN's highest saddle over the start, with no zero-point energy or correction for images. Where it has several, those within 0.1 eV of that one were tested too, and some lower ones, as where its prefactor is large. Its rate adds the waiting time over any of them that lengthens the wait by a quarter or more in some method. An untested one may still be the slowest. A rate is along that one way, and counts no time in any minimum but the start. A hop's end may fall further. A single hop may be undone, so these aren't the activation energies of diffusion. Climbing-image nudged elastic bands (NEBs) ran towards the likeliest neighbouring minima. A saddle was sought at each hump, and any that converged was relaxed down both sides, until saddles, or NEBs with no hump, joined the two ends, or a few rounds had run. The lowest hops found are given, with each sort of end in turn. Rates are from harmonic transition-state theory with quantum modes and no thermal expansion, times Skodje and Truhlar's tunnelling factor for a parabolic barrier. A prefactor is one saddle's rate divided by exp(−barrier/kT), so it includes the zero-point energy, which the barrier leaves out. Every method's rate has r²SCAN's prefactor, in which any other mode within 15 cm⁻¹ of zero counts as 15. The modes are the whole cell's, at the lower cutoff. Structures and charges are r²SCAN's. In, Ga and Zn count as bonded to O within 2.65, 2.35 and 2.5 Å, and to H within 2.45, 2.2 and 2.25. A bond to O is broken or made if it passes that by 0.15 Å on both sides. Coordinates are in Å from the O, the vacant site, the H or the middle of two H.", "film's_making": "The film is modelled by 6 cubic, periodic and stoichiometric cells of 156 atoms, with no surface and no hydrogen of their own. A learned potential cooled each from a melt, at 10 K/ps from 1,900 to 700 K, at no pressure. 2 more of this film's cells were dropped for beginning to crystallise. r²SCAN relaxed the cells to zero pressure, though a cube keeps a shear stress of about 1 GPa, and aged them: it put a vacancy (neutral, and +2) or a proton at each O, or a hydride beside each metal atom, relaxed, undid that and relaxed again, and kept any form that was over 0.04 eV lower with no O–O or metal–metal bond. A wider search can still find lower ones. A sputtered or ALD film isn't made so, and its structure may differ.", "known_errors": "At 34 sites r²SCAN's search was repeated with twice the effort and another seed. Of their 50 lowest barriers, 37 stayed within 0.05 eV. The rest moved by a median of 24%, and three several-fold, mostly as the defect began in another form. At the full cutoff and with opposite finite differences, 12 hops' r²SCAN prefactors moved by 0.08 of a decade (root mean square; 20%), but the harmonic approximation itself wasn't tested. Converged again in cells eight times as large, in r²SCAN at the lower cutoff, 61 barriers moved by 0.10 eV (root mean square; 12% of their mean), and most where the defect rearranges the film widely. Nine more had saddles whose filled level lay over r²SCAN's conduction edge or within 0.3 eV of it, and at least four of those ionised. Even with their electrons kept at the defect, the nine fell by 25% on average (17% in HSE06 at those structures), and two by over 75%. At the same structures, 31 r²SCAN barriers differed in VASP by 0.05 eV (root mean square; 6%). Against the RPA at the same structures, 36 barriers of defects with H were on average 12% lower in r²SCAN, and 7 to 8% in HSE06 and DD-PBE0, while HISS's scattered by 12%. For 24 of bare vacancies, the root mean square difference was 5% in HSE06 and DD-PBE0, 10% in r²SCAN and 14% in HISS.", "lab_check": "We found no measured barrier or rate that is known to be this defect's, so these values are unchecked. Models of films' anneals and transistors' drift that were built on like calculations have missed their tests against measurements.", "cell": {"atoms": "In12 Ga12 Zn48 O84", "side_Å": 12.43, "film's_density_g/cm³": 5.7}, "site": "cell 2, site 110 (Zn4), an O that was chosen at random, apart from its cell's others", "charges": [{"charge": "+1", "start": {"vacant_O_site_in_the_perfect_film": {"its_metals_(and_how_many_O_each_has)": "Zn at 1.94 Å (4 O), Zn at 1.99 Å (4 O), Zn at 2.01 Å (4 O), Zn at 2.02 Å (4 O)", "Bader_charge_e": -1.28, "electron's_potential_energy_over_the_mean_at_O_eV": -0.15}, "hydrogen_is": "H on metal", "hydrogen": [{"nearest_O_Å": 2.799, "its_metals": "Zn at 1.64 Å (3 O), Zn at 1.73 Å (3 O)", "Bader_charge_e": -0.43}]}, "search": "109 relaxations at neighbouring places, 80 NEBs and 75 saddles", "hops": [{"hop": "H moves among the metals", "saddles_on_the_way": 3, "H_moves_Å": [1.85], "film's_change": {"furthest_move": "O by 0.94 Å", "move_over_0.5_Å": "3 O, 3 Zn and 2 In", "bonds_broken": "3 In–O, 1 Ga–O and 2 Zn–O", "bonds_made": "3 In–O and 3 Zn–O"}, "saddle": {"its_unstable_mode_moves_most": "H", "hydrogen": [{"nearest_O_Å": 2.284, "its_metals": "Zn at 1.63 Å (4 O), Zn at 2.08 Å (3 O), Zn at 2.15 Å (3 O)", "Bader_charge_e": -0.45}], "atoms_within_3.5_Å_of_the_moving_H_xyz": "H 0.00 0.00 0.00; Zn -1.18 0.85 -0.74; Zn 0.51 -0.10 2.02; Zn 0.93 -1.81 -0.69; O 1.83 -1.04 0.89; O -1.06 -1.13 2.34; O -3.02 0.10 0.10; O -0.25 2.20 -2.06; Zn 3.07 0.38 0.20; O -0.48 -3.05 -0.35; O -1.81 2.53 0.22; O -1.86 -0.37 -2.50; Ga -2.82 -0.80 1.69; Zn -0.98 -2.91 1.49", "imaginary_wavenumber_cm⁻¹": 264}, "end": {"hydrogen_is": "H on metal", "hydrogen": [{"nearest_O_Å": 2.465, "its_metals": "Zn at 1.65 Å (4 O), Zn at 1.67 Å (3 O)", "Bader_charge_e": -0.43}]}, "end_over_the_start_eV": {"r²SCAN": 0.43, "HSE06": 0.47, "DD-PBE0": 0.46, "HISS": 0.41, "HSE06, relaxed": 0.47}, "barrier_eV": {"r²SCAN": 0.6, "HSE06": 0.6, "DD-PBE0": 0.59, "HISS": 0.54, "HSE06, relaxed": 0.6}, "barrier's_range_across_methods": {"eV": 0.06, "percent_of_their_mean": 11}, "zero-point_change_eV": -0.04, "rates": {"100 °C": {"prefactor_THz": 250.0, "log10_of_the_rate_per_second": {"r²SCAN": 6.4, "HSE06": 6.3, "DD-PBE0": 6.5, "HISS": 7.2, "HSE06, relaxed": 6.3}, "range_in_decades": 0.8, "H's_rate_over_D's": 1.5}, "250 °C": {"prefactor_THz": 220.0, "log10_of_the_rate_per_second": {"r²SCAN": 8.6, "HSE06": 8.6, "DD-PBE0": 8.7, "HISS": 9.2, "HSE06, relaxed": 8.6}, "range_in_decades": 0.6, "H's_rate_over_D's": 1.4}, "400 °C": {"prefactor_THz": 210.0, "log10_of_the_rate_per_second": {"r²SCAN": 9.9, "HSE06": 9.9, "DD-PBE0": 9.9, "HISS": 10.3, "HSE06, relaxed": 9.9}, "range_in_decades": 0.5, "H's_rate_over_D's": 1.3}}}, {"hop": "from H on metal to a hydroxyl", "saddles_on_the_way": 1, "H_moves_Å": [1.9], "film's_change": {"furthest_move": "In by 0.58 Å", "move_over_0.5_Å": "1 In", "bonds_broken": "2 In–O", "bonds_made": "2 In–O"}, "saddle": {"its_unstable_mode_moves_most": "H", "hydrogen": [{"nearest_O_Å": 1.375, "next_O_Å": 2.69, "between_those_O_Å": 3.33, "nearest_O's_metals": "Zn at 1.96 Å (3 O), Zn at 2.01 Å (4 O), Zn at 2.02 Å (4 O)", "its_metals": "Zn at 1.89 Å (3 O), Zn at 2.00 Å (3 O)", "Bader_charge_e": 0.06}], "atoms_within_3.5_Å_of_the_moving_H_xyz": "H 0.00 0.00 0.00; O 1.00 -0.93 -0.15; Zn -0.70 0.63 1.64; Zn -1.44 1.18 -0.72; Zn 2.39 0.49 -0.42; O -1.70 -1.05 1.81; Zn 0.50 -2.07 -1.75; Zn 2.09 -1.82 1.21; Zn -1.49 -2.74 0.82; O 0.48 0.54 3.21; O -0.96 -3.07 -0.98; O -0.88 2.18 -2.41; O -3.45 0.23 -0.46", "imaginary_wavenumber_cm⁻¹": 1296}, "end": {"hydrogen_is": "a hydroxyl", "hydrogen": [{"nearest_O_Å": 0.989, "next_O_Å": 2.6, "between_those_O_Å": 3.37, "nearest_O's_metals": "Zn at 1.99 Å (3 O), Zn at 2.09 Å (4 O), Zn at 2.09 Å (4 O)", "Bader_charge_e": 0.54}], "trapped_electrons": {"of_the_highest_filled_level": "Zn with 3 O has 19% (and gains 0.55 e), Zn with 3 O has 16% (and gains 0.51 e)", "closest_of_those_metals": "Zn–Zn at 2.50 Å, against 3.29 in the perfect film"}}, "end_over_the_start_eV": {"r²SCAN": 0.6, "HSE06": 0.62, "DD-PBE0": 0.65, "HISS": 0.85, "HSE06, relaxed": 0.61}, "barrier_eV": {"r²SCAN": 1.06, "HSE06": 1.17, "DD-PBE0": 1.22, "HISS": 1.49, "HSE06, relaxed": 1.17}, "barrier's_range_across_methods": {"eV": 0.43, "percent_of_their_mean": 35}, "zero-point_change_eV": -0.12, "rates": {"100 °C": {"prefactor_THz": 5100.0, "log10_of_the_rate_per_second": {"r²SCAN": 1.4, "HSE06": -0.1, "DD-PBE0": -0.8, "HISS": -4.4, "HSE06, relaxed": -0.1}, "range_in_decades": 5.7, "H's_rate_over_D's": 4.3}, "250 °C": {"prefactor_THz": 1300.0, "log10_of_the_rate_per_second": {"r²SCAN": 4.9, "HSE06": 3.8, "DD-PBE0": 3.3, "HISS": 0.8, "HSE06, relaxed": 3.8}, "range_in_decades": 4.1, "H's_rate_over_D's": 2.4}, "400 °C": {"prefactor_THz": 770.0, "log10_of_the_rate_per_second": {"r²SCAN": 6.9, "HSE06": 6.1, "DD-PBE0": 5.7, "HISS": 3.8, "HSE06, relaxed": 6.1}, "range_in_decades": 3.2, "H's_rate_over_D's": 1.9}}}, {"hop": "from H on metal to a hydroxyl", "saddles_on_the_way": 4, "H_moves_Å": [2.8], "film's_change": {"furthest_move": "O by 0.81 Å", "move_over_0.5_Å": "1 O, 2 Zn and 1 In", "bonds_broken": "1 In–O, 1 Ga–O and 3 Zn–O", "bonds_made": "2 In–O and 3 Zn–O"}, "saddle": {"its_unstable_mode_moves_most": "H", "hydrogen": [{"nearest_O_Å": 1.501, "its_metals": "Zn at 1.73 Å (3 O), Zn at 2.03 Å (3 O), In at 2.27 Å (5 O)", "Bader_charge_e": -0.04}], "atoms_within_3.5_Å_of_the_moving_H_xyz": "H 0.00 0.00 0.00; O -0.52 0.74 1.20; Zn 1.18 -1.26 -0.11; Zn -0.15 -0.11 -2.02; In 0.15 2.27 -0.10; O -1.19 1.57 -1.65; O -0.25 -2.53 0.37; O 1.88 -0.92 1.73; Ga -1.97 -2.12 -0.32; O -1.97 -1.15 -1.91; Zn -2.52 0.54 1.53; O 2.35 2.00 0.05; In 0.66 0.21 3.08; O -3.00 -1.23 0.84", "imaginary_wavenumber_cm⁻¹": 1229}, "end": {"hydrogen_is": "a hydroxyl", "hydrogen": [{"nearest_O_Å": 0.971, "next_O_Å": 2.48, "between_those_O_Å": 3.44, "nearest_O's_metals": "Zn at 2.11 Å (4 O), In at 2.20 Å (5 O), In at 2.45 Å (6 O)", "Bader_charge_e": 0.55}], "trapped_electrons": {"of_the_highest_filled_level": "Zn with 3 O has 22% (and gains 0.57 e), Zn with 3 O has 19% (and gains 0.47 e)", "closest_of_those_metals": "Zn–Zn at 2.50 Å, against 3.29 in the perfect film"}}, "end_over_the_start_eV": {"r²SCAN": 0.37, "HSE06": 0.37, "DD-PBE0": 0.39, "HISS": 0.5, "HSE06, relaxed": 0.36}, "barrier_eV": {"r²SCAN": 1.63, "HSE06": 1.76, "DD-PBE0": 1.79, "HISS": 1.96, "HSE06, relaxed": 1.75}, "barrier's_range_across_methods": {"eV": 0.32, "percent_of_their_mean": 18}, "zero-point_change_eV": -0.08, "rates": {"100 °C": {"prefactor_THz": 6900.0, "log10_of_the_rate_per_second": {"r²SCAN": -6.2, "HSE06": -7.9, "DD-PBE0": -8.4, "HISS": -10.6, "HSE06, relaxed": -7.9}, "range_in_decades": 4.4, "H's_rate_over_D's": 3.5}, "250 °C": {"prefactor_THz": 2700.0, "log10_of_the_rate_per_second": {"r²SCAN": -0.3, "HSE06": -1.5, "DD-PBE0": -1.8, "HISS": -3.4, "HSE06, relaxed": -1.5}, "range_in_decades": 3.1, "H's_rate_over_D's": 2.1}, "400 °C": {"prefactor_THz": 1900.0, "log10_of_the_rate_per_second": {"r²SCAN": 3.0, "HSE06": 2.1, "DD-PBE0": 1.9, "HISS": 0.6, "HSE06, relaxed": 2.1}, "range_in_decades": 2.4, "H's_rate_over_D's": 1.8}}, "notes": ["Its prefactor is unusually large, as the modes are much softer at the saddle. The harmonic rate may be too high, or another of its saddles may limit it."]}]}], "note_on_the_runs": "A run of rough relaxations has up to four, with the time of all and the steps of the longest.", "run_times": ["rough r²SCAN relaxations of a search, in our DFT code, 46 runs (156 atoms): 288 to 722 s each on 8 vCPUs (AMD EPYC, Intel Xeon).", "rough r²SCAN bands, with their saddles and descents, in our DFT code, 80 runs (156 atoms): 123 to 1,886 s each on 8 vCPUs (AMD EPYC, Intel Xeon).", "r²SCAN saddle search and single point, in our DFT code, 3 runs (156 atoms): 212 to 361 s each on 8 vCPUs (AMD EPYC).", "single points in HSE06, DD-PBE0, HISS, with the search for lower states, in our DFT code, 6 runs (156 atoms): 35 to 45 s each on one H200.", "HSE06 saddle search and single point, in our DFT code, 3 runs (156 atoms): 22 to 24 s each on one H200.", "r²SCAN relaxation and single point, in our DFT code, 3 runs (156 atoms): 215 to 261 s each on 8 vCPUs (AMD EPYC).", "HSE06 relaxation and single point, in our DFT code, 3 runs (156 atoms): 20 to 27 s each on one H200.", "the whole cell's rough r²SCAN force constants, by finite differences, in our DFT code, 4 runs (156 atoms): 129 to 162 s each on one H200."]}